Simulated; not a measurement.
{"formula": "Ba3NbF10", "space_group": "Cmcm", "property": "phonon spectrum", "method": {"name": "harmonic phonons by finite displacements in r²SCAN", "program": "The DFT code for the forces and phonopy 4.13 for the interpolation, with our own scripts for the force constants and sums", "known_error": "In our tests of r²SCAN on magnetic insulators, mostly with a U, the highest optical frequency at Γ, without any longitudinal shift, was typically 1% from the measured one and at worst 35% (17 crystals), and the entropy, which lacks the spins' part, up to 22% too low (4)."}, "notes": ["The force constants are from frozen waves at 6 distinct wavevectors, on a superlattice that is at least 12 Å across.", "The LO–TO splitting is from Born charges and ε∞ found by perturbation theory with PBEsol+U, on the crystal as relaxed in PBEsol+U, with a U of 3.5 eV on Nb, so the longitudinal modes and the highest frequency are less sure than the rest.", "The optical frequencies at Γ are without the shift of the longitudinal modes.", "The sums over the modes are given whether or not the crystal survives to each temperature, and leave out anharmonicity, thermal expansion and the spins' part.", "An instability between the calculated wavevectors could be missed, as could a weak one to a uniform strain.", "The Debye temperature is that of a Debye spectrum with the same mean frequency, and can lie far from the usual one, which rests on the sound waves.", "The dispersion's lines are in the reciprocal axes of the conventional cell, and run from Γ up to the wave that doubles the primitive cell. A point with * is interpolated, which is least sure for the lowest branches, and can make a real mode imaginary. At ζ = 0 the longitudinal modes have their shift for that direction.", "Wavevectors q are in the reciprocal axes of the conventional cell.", "The remaining notes are on the crystal's structure and ground state.", "r²SCAN can choose the wrong magnetic order, or give one to a crystal that really has none."], "caution": "The crystal's structure or ground state is in some doubt; see the notes after the results.", "values": {"has_imaginary_modes": false, "highest_frequency_cm-1": 553, "optical_frequencies_at_gamma_cm-1": [53, 54, 54, 71, 73, 75, 80, 81, 86, 87, 90, 95, 99, 106, 108, 114, 115, 123, 131, 135, 136, 136, 137, 143, 145, 155, 155, 158, 163, 169, 170, 183, 189, 214, 223, 224, 226, 226, 232, 232, 236, 243, 253, 262, 265, 267, 270, 276, 278, 279, 284, 289, 291, 291, 294, 305, 314, 317, 318, 322, 327, 336, 344, 353, 354, 361, 365, 372, 372, 374, 377, 379, 386, 416, 422, 425, 432, 459, 469, 546, 546], "highest_longitudinal_frequency_at_gamma_cm-1": 553, "frequencies_at_zone_boundary_cm-1": {"q = (1/2, 1/2, 0)": [38, 39, 42, 47, 50, 63, 70, 71, 74, 80, 82, 88, 90, 92, 97, 98, 99, 105, 113, 116, 125, 133, 135, 136, 138, 139, 144, 149, 149, 150, 165, 167, 170, 174, 184, 185, 210, 218, 224, 226, 229, 230, 236, 247, 256, 258, 263, 264, 268, 272, 274, 283, 283, 286, 289, 291, 294, 299, 305, 318, 320, 324, 327, 328, 340, 348, 354, 354, 357, 363, 368, 372, 375, 380, 382, 386, 411, 431, 441, 459, 469, 475, 547, 549], "q = (1, 0, 0)": [44, 44, 52, 56, 59, 64, 69, 70, 71, 75, 78, 87, 92, 92, 101, 102, 106, 107, 112, 116, 118, 131, 132, 134, 137, 142, 144, 149, 150, 153, 156, 165, 171, 178, 180, 183, 210, 213, 218, 232, 232, 232, 234, 243, 256, 259, 263, 270, 275, 275, 275, 280, 280, 287, 291, 295, 296, 308, 309, 316, 316, 318, 321, 327, 338, 345, 351, 352, 362, 362, 366, 371, 376, 378, 384, 387, 410, 413, 460, 460, 469, 476, 547, 551], "q = (1, 0, 1/2)": [47, 47, 66, 66, 73, 73, 74, 74, 85, 85, 88, 88, 93, 93, 108, 108, 115, 115, 119, 119, 120, 120, 136, 136, 136, 136, 148, 148, 152, 152, 153, 153, 178, 178, 208, 208, 220, 220, 220, 220, 232, 232, 245, 245, 245, 245, 261, 261, 272, 272, 273, 273, 285, 285, 289, 289, 303, 303, 316, 316, 317, 317, 324, 324, 340, 340, 344, 344, 356, 356, 372, 372, 378, 378, 385, 385, 392, 392, 433, 433, 527, 527, 535, 535], "q = (0, 0, 1/2)": [50, 50, 60, 60, 67, 67, 70, 70, 73, 73, 90, 90, 98, 98, 111, 111, 112, 112, 119, 119, 125, 125, 129, 129, 134, 134, 148, 148, 152, 152, 161, 161, 183, 183, 206, 206, 221, 221, 223, 223, 229, 229, 247, 247, 247, 247, 260, 260, 266, 266, 269, 269, 278, 278, 286, 286, 308, 308, 322, 322, 330, 330, 332, 332, 339, 339, 347, 347, 357, 357, 368, 368, 377, 377, 384, 384, 389, 389, 419, 419, 526, 526, 542, 542], "q = (1/2, 1/2, 1/2)": [55, 55, 58, 58, 71, 71, 73, 73, 77, 77, 88, 88, 99, 99, 104, 104, 114, 114, 120, 120, 123, 123, 133, 133, 135, 135, 148, 148, 154, 154, 155, 155, 180, 180, 207, 207, 219, 219, 223, 223, 228, 228, 244, 244, 247, 247, 262, 262, 268, 268, 270, 270, 283, 283, 292, 292, 306, 306, 309, 309, 327, 327, 335, 335, 344, 344, 345, 345, 356, 356, 369, 369, 372, 372, 378, 378, 392, 392, 431, 431, 527, 527, 537, 537]}, "dispersion_cm-1": {"(ζ, 0, 0)": {"ζ = 0": [0, 0, 0, 53, 54, 54, 71, 73, 75, 80, 81, 86, 87, 90, 95, 99, 106, 108, 115, 116, 123, 135, 136, 136, 137, 140, 143, 145, 155, 158, 163, 169, 169, 170, 183, 189, 214, 223, 224, 226, 232, 232, 236, 243, 253, 254, 262, 265, 270, 272, 276, 278, 279, 284, 289, 291, 291, 294, 305, 314, 318, 322, 327, 336, 343, 344, 353, 361, 365, 366, 372, 373, 374, 379, 380, 386, 416, 425, 432, 459, 469, 484, 546, 546], "ζ = 1/2*": [33, 34, 48, 56, 58, 58, 64, 64, 67, 79, 81, 89, 91, 94, 99, 101, 106, 108, 111, 113, 117, 133, 135, 138, 138, 140, 141, 149, 150, 157, 161, 164, 172, 176, 181, 186, 210, 218, 222, 226, 229, 236, 244, 244, 247, 258, 263, 269, 269, 272, 274, 282, 283, 283, 289, 293, 293, 298, 299, 318, 320, 326, 328, 333, 341, 344, 354, 354, 359, 362, 365, 372, 375, 378, 384, 388, 409, 430, 441, 459, 469, 482, 547, 548], "ζ = 1": [44, 44, 52, 56, 59, 64, 69, 70, 71, 75, 78, 87, 92, 92, 101, 102, 106, 107, 112, 116, 118, 131, 132, 134, 137, 142, 144, 149, 150, 153, 156, 165, 171, 178, 180, 183, 210, 213, 218, 232, 232, 232, 234, 243, 256, 259, 263, 270, 275, 275, 275, 280, 280, 287, 291, 295, 296, 308, 309, 316, 316, 318, 321, 327, 338, 345, 351, 352, 362, 362, 366, 371, 376, 378, 384, 387, 410, 413, 460, 460, 469, 476, 547, 551]}, "(0, ζ, 0)": {"ζ = 0": [0, 0, 0, 53, 54, 54, 71, 73, 75, 80, 81, 86, 87, 90, 95, 99, 106, 114, 115, 123, 129, 131, 135, 136, 136, 143, 144, 145, 155, 155, 160, 163, 169, 170, 183, 189, 214, 223, 224, 225, 226, 232, 236, 243, 253, 258, 262, 265, 267, 270, 276, 278, 283, 289, 291, 291, 294, 296, 314, 317, 318, 322, 327, 335, 336, 344, 353, 354, 361, 369, 372, 373, 374, 377, 386, 386, 422, 425, 432, 456, 459, 469, 546, 553], "ζ = 1/2*": [30, 30, 53, 53, 54, 57, 69, 71, 72, 73, 78, 82, 92, 96, 98, 98, 104, 111, 115, 118, 127, 130, 134, 139, 139, 140, 144, 146, 148, 151, 161, 164, 170, 172, 183, 185, 210, 219, 222, 228, 229, 232, 236, 243, 256, 257, 263, 268, 271, 273, 275, 277, 282, 287, 289, 293, 294, 304, 311, 315, 319, 320, 324, 331, 338, 345, 350, 354, 361, 367, 369, 371, 375, 379, 379, 388, 413, 418, 458, 459, 460, 469, 546, 552], "ζ = 1": [44, 44, 52, 56, 59, 64, 69, 70, 71, 75, 78, 87, 92, 92, 101, 102, 106, 107, 112, 116, 118, 131, 132, 134, 137, 142, 144, 149, 150, 153, 156, 165, 171, 178, 180, 183, 210, 213, 218, 232, 232, 232, 234, 243, 256, 259, 263, 270, 275, 275, 275, 280, 280, 287, 291, 295, 296, 308, 309, 316, 316, 318, 321, 327, 338, 345, 351, 352, 362, 362, 366, 371, 376, 378, 384, 387, 410, 413, 460, 460, 469, 476, 547, 551]}, "(0, 0, ζ)": {"ζ = 0": [0, 0, 0, 53, 54, 60, 71, 73, 75, 80, 81, 86, 87, 95, 95, 99, 106, 108, 114, 123, 131, 135, 135, 136, 136, 137, 143, 145, 155, 155, 158, 163, 169, 170, 189, 211, 214, 223, 224, 225, 226, 232, 236, 243, 248, 253, 262, 265, 267, 270, 276, 278, 279, 284, 291, 291, 294, 296, 305, 317, 318, 322, 327, 336, 337, 346, 353, 354, 361, 365, 372, 373, 374, 377, 379, 386, 416, 422, 425, 432, 469, 529, 546, 546], "ζ = 1/4*": [32, 32, 55, 55, 60, 66, 68, 70, 79, 79, 80, 89, 92, 94, 99, 108, 108, 116, 118, 119, 126, 128, 130, 130, 133, 139, 142, 151, 153, 155, 156, 166, 173, 176, 193, 214, 216, 221, 223, 226, 229, 231, 235, 245, 249, 256, 259, 260, 266, 268, 268, 279, 280, 281, 282, 290, 298, 313, 315, 320, 322, 325, 326, 335, 337, 343, 349, 357, 360, 361, 367, 369, 369, 371, 385, 387, 401, 410, 420, 426, 500, 529, 542, 547], "ζ = 1/2": [50, 50, 60, 60, 67, 67, 70, 70, 73, 73, 90, 90, 98, 98, 111, 111, 112, 112, 119, 119, 125, 125, 129, 129, 134, 134, 148, 148, 152, 152, 161, 161, 183, 183, 206, 206, 221, 221, 223, 223, 229, 229, 247, 247, 247, 247, 260, 260, 266, 266, 269, 269, 278, 278, 286, 286, 308, 308, 322, 322, 330, 330, 332, 332, 339, 339, 347, 347, 357, 357, 368, 368, 377, 377, 384, 384, 389, 389, 419, 419, 526, 526, 542, 542]}}, "density_of_states": {"bin_width_cm-1": 40, "percent_of_modes": [1, 10, 12, 14, 5, 9, 11, 10, 10, 9, 3, 1, 1, 3]}, "mean_frequency_cm-1": 236, "mean_frequency_by_element_cm-1": {"Ba": 104, "Nb": 261, "F": 274}, "debye_temperature_of_the_mean_frequency_K": 453, "widest_gap_cm-1": 0, "zero_point_energy_meV_per_atom": 43.9, "vibrational_free_energy_meV_per_atom": {"50 K": 43, "100 K": 41, "200 K": 26, "298 K": 2, "600 K": -113, "1000 K": -323}, "vibrational_entropy_J_per_K_mol_atoms": {"50 K": 2.8, "100 K": 8.6, "200 K": 19.4, "298 K": 27.7, "600 K": 44.0, "1000 K": 56.4}, "isochoric_heat_capacity_J_per_K_mol_atoms": {"50 K": 5.3, "100 K": 11.9, "200 K": 19.2, "298 K": 21.9, "600 K": 24.1, "1000 K": 24.6}, "isochoric_specific_heat_at_298_K_J_per_g_K": 0.442, "mean_on_site_force_constant_N_per_m": {"Ba": 108, "Nb": 496, "F": 98}, "rms_displacement_along_one_axis_at_298_K_Å": {"Ba": 0.096, "Nb": 0.077, "F": 0.117}, "rms_displacement_along_one_axis_at_0_K_Å": {"Ba": 0.038, "Nb": 0.034, "F": 0.065}, "rms_displacement_by_axis_at_298_K_Å": {"Ba": {"a": 0.093, "b": 0.094, "c": 0.101}, "Nb": {"a": 0.077, "b": 0.081, "c": 0.073}, "F": {"a": 0.108, "b": 0.124, "c": 0.118}}}, "structure": {"cell": {"a": 10.992, "b": 13.168, "c": 6.066}, "sites": [["Ba", "4c", 0, 0.1127, 0.25], ["Ba", "8g", 0.2135, 0.3877, 0.25], ["Nb", "4c", 0, 0.6804, 0.25], ["F", "8e", 0.1387, 0, 0], ["F", "8f", 0, 0.3953, 0.0387], ["F", "8g", 0.1618, 0.5979, 0.25], ["F", "16h", 0.1172, 0.234, 0.5397]], "relaxed_in": "r²SCAN", "starting_structure": "a guess, made by putting other elements into another crystal's structure, and relaxing or resizing it with learned potentials"}, "ground_state": {"method": "r²SCAN", "program": "dft", "energy_above_hull_meV_per_atom": 0, "magnetic_order": "ferromagnetic", "kind_of_order_is_decided_in_this_method": false}, "notes_on_the_results": {"notes": ["The zone's boundary is listed only where a wave doubles the cell. The softest mode there has 75% of its kinetic energy on Ba and 20% on F, and moves the atoms mostly along c. Ba moves furthest.", "The spectrum has no gap wider than 6 cm⁻¹.", "The forces are those of its calculated ferromagnetic order at 0 K.", "The remaining notes are on the crystal's structure and ground state.", "The magnetic order is undecided, since the lowest states are too close to rank with confidence.", "The gap depends on the order: in r²SCAN and on the same k-points, another state, with opposed spins and no net moment, has a gap that is 0.06 eV wider.", "Without a U, the gap in r²SCAN of a compound with moments on an open d shell can be several times too narrow."]}, "run_times": {"this_property": ["r²SCAN single point, 109 runs (spin-polarised): from 17 s (28 atoms, 64 k-points) to 2.0 min (56 atoms, 32 k-points) on 16 vCPUs (AMD EPYC), summing to 2.0 h.", "PBEsol+U single point, 2 runs (28 atoms, 24 k-points, spin-polarised): 16 to 18 s each on 4 vCPUs (AMD EPYC).", "PBEsol+U single point (28 atoms, 90 k-points, spin-polarised): 18 s on 16 vCPUs (AMD EPYC).", "PBEsol+U search for the lowest filling of the orbitals (28 atoms, 8 k-points, spin-polarised, light settings): 97 s on 4 vCPUs (AMD EPYC).", "PBEsol+U relaxation (28 atoms, 24 k-points, spin-polarised, 6 steps): 16 s on 16 vCPUs (AMD EPYC).", "PBEsol+U single point with band energies, 3 runs (28 atoms, 90 k-points, spin-polarised): from 16 s (bands at 7 k-points) to 36 s (bands at 37 k-points) on 16 vCPUs (AMD EPYC), summing to 81 s.", "PBEsol+U DFPT permittivity and Born charges with their ground state (28 atoms, 24 k-points, further k-points of its own for the field's response, spin-polarised): 49 s on 16 vCPUs (AMD EPYC).", "phonopy, phonon spectrum and thermal properties from given force constants (28 atoms): 5 s on 4 vCPUs (AMD EPYC).", "phonopy, phonon density of states from given force constants (28 atoms): 3 s on 4 vCPUs (AMD EPYC).", "phonopy, phonon dispersion from given force constants (28 atoms): 2 s on 4 vCPUs (AMD EPYC).", "Together these used 32 vCPU-hours."]}}